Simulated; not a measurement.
{"formula": "Cd2(BO3)F", "space_group": "Pnma", "property": "band gap", "method": {"name": "HSE06, without phonons or spin–orbit coupling, but for the values that name the coupling", "program": "dft", "known_error": "In our tests on 31 oxides and halides of Zn, Cd, Ga, In, Ge, Sn or Sb, HSE06's gap was nearly always narrower than the measured one, by 0.55 eV on average."}, "values": {"band_gap_eV": 3.5, "gap_type": "direct", "valence_top_at": "Γ", "conduction_bottom_at": "Γ", "least_direct_gap_eV": 3.5, "band_gap_with_spin_orbit_eV": 3.5}, "structure": {"cell": {"a": 10.162, "b": 3.485, "c": 9.778}, "sites": [["Cd", "4c", 0.0855, 0.25, 0.1739], ["Cd", "4c", 0.1371, 0.25, 0.582], ["B", "4c", 0.1882, 0.25, 0.8689], ["O", "4c", 0.0549, 0.25, 0.8433], ["O", "4c", 0.2343, 0.25, 0.0025], ["O", "4c", 0.2749, 0.25, 0.7597], ["F", "4c", 0.0074, 0.25, 0.3932]], "relaxed_in": "r²SCAN", "starting_structure": "a guess, made by putting other elements into another crystal's structure, and relaxing or resizing it with learned potentials"}, "ground_state": {"method": "r²SCAN", "program": "dft", "energy_above_hull_meV_per_atom": 0, "band_gap_eV": 2.31, "magnetic_order": "none"}, "notes_on_the_results": {"notes": ["Spin–orbit coupling doesn't change the gap in r²SCAN on this structure, and so is taken not to change HSE06's."]}, "run_times": {"this_property": ["HSE06 single point (28 atoms, 32 k-points): 65 s on 16 vCPUs (Intel Xeon).", "r²SCAN+SOC single point with band energies (28 atoms, 32 k-points, with a search for the band edges over many further k-points): 57 s on 16 vCPUs (Intel Xeon).", "Together these used 33 vCPU-minutes.", "Of these, the runs added for a study of the band edges with spin–orbit coupling (methods run: r²SCAN+SOC) used 15 vCPU-minutes.", "A calculation may also rest on runs that weren't added for it."]}}